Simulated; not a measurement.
{"formula": "Ba7Ti(BO3)6", "space_group": "R-3", "property": "band gap", "method": {"name": "HSE06, without phonons or spin–orbit coupling, but for the values that name the coupling", "program": "dft"}, "notes": ["HSE06's band edges were sought on its k-mesh, at points where the ground state's bands lie at or near their edges, and where its own levels pointed to a narrower gap. So a place that symmetry doesn't fix is usually taken from those bands, and is only rough.", "Coordinates of k are in the reciprocal axes of the conventional cell."], "structure": {"cell": {"a": 13.055, "c": 9.579}, "sites": [["Ba", "3a", 0, 0, 0], ["Ba", "18f", 0.0403, 0.4707, 0.3031], ["Ti", "3b", 0, 0, 0.5], ["B", "18f", 0.0595, 0.1908, 0.2521], ["O", "18f", 0.0079, 0.2544, 0.2098], ["O", "18f", 0.0362, 0.1411, 0.388], ["O", "18f", 0.0386, 0.8633, 0.1707]], "relaxed_in": "r²SCAN", "starting_structure": "a guess, made by putting other elements into another crystal's structure, and relaxing or resizing it with learned potentials"}, "values": {"band_gap_eV": 4.36, "gap_type": "indirect, but nearly direct", "valence_top_at": "near k = (0.12, 0.53, 0.18)", "conduction_bottom_at": "Γ", "least_direct_gap_eV": 4.38, "least_direct_gap_at": "near k = (0.04, 0.41, 0.14)", "band_gap_with_spin_orbit_eV": 4.36}, "ground_state": {"method": "r²SCAN", "program": "dft", "energy_above_hull_meV_per_atom": 0, "band_gap_eV": 3.07, "magnetic_order": "none"}, "notes_on_the_results": {"notes": ["Spin–orbit coupling doesn't change the gap in r²SCAN on this structure, and so is taken not to change HSE06's."], "on_the_method": {"known_error": "In our tests on 35 oxides of early transition metals to which it gave over 4 eV, HSE06's gap was always wider than the measured one, mostly an edge of absorption, by 1.0 eV on average."}}, "run_times": {"this_property": ["HSE06 single point with band energies (32 atoms, 3×3×3 k-mesh, bands at 5 k-points): 59 s on 16 vCPUs (AMD EPYC).", "r²SCAN+SOC single point with band energies (32 atoms, 3×3×3 k-mesh, with a search for the band edges over many further k-points): 23 s on 16 vCPUs (AMD EPYC).", "Together these used 22 vCPU-minutes.", "Of these, the runs added for a study of the band edges with spin–orbit coupling (methods run: r²SCAN+SOC) used 6.1 vCPU-minutes.", "A calculation may also rest on runs that weren't added for it."]}}